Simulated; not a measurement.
{"series": "Adsorption of NHx on amorphous Si₂N₂O with 1.7 NH₂, 3.4 OH and 3.4 NH per nm²", "what_changes": "the number of H", "about": "These values are gathered from the members' own records, and the series may have further members that aren't given here. A pair of members is compared in the methods that have both. The methods disagree on it if two put it in opposite orders, each by more than any stated margin, and it's otherwise too close to tell if one is within that margin. Signs are counted likewise. A percentage is null where the mean size is within the margin. Agreement between methods doesn't show that they're right.", "quantities": [{"quantity": "adsorption energy, in eV", "methods_and_checks": ["Plane-wave PAW DFT, with one adsorbate in a periodic slab's cell. A learned potential proposed the poses, r²SCAN+rVV10 relaxed the best, and the other functionals took its lowest structure, which they relaxed again on metals and left as it was elsewhere, so another form may be lower in them. Each value is for the lowest structure found in which the adsorbate stays whole, counted from the clean slab and the free adsorbate, and is negative for binding. A member that reacted in every start, or in effect in its lowest structure, is missing. Reactions weren't searched for and no barrier was calculated, so a member with no remark on a lower product may be only metastable too. Members can also differ in their cell, as each one's coverage shows, and unlike surfaces in their slab's thickness and in how fully they're ended."], "members": [{"member": "N", "note": "0.8 per nm²; N bonded to the surface's Si at 1.76 Å, with 1 Si–N bond of the slab opened, reaching below the outermost atoms; counted from a metastable form of the clean slab; its class is unchecked against measurements", "r²SCAN+rVV10": -2.73, "rev-vdW-DF2": -3.01, "RPBE-D3": -2.72, "HSE06-D3": -2.8, "ωB97M-V": -2.67}, {"member": "NH2", "note": "0.8 per nm²; N bonded to the surface's Si at 1.70 Å, hydrogen-bonded, with 1 Si–N bond of the slab opened; counted from a metastable form of the clean slab; its class is unchecked against measurements", "r²SCAN+rVV10": -1.48, "rev-vdW-DF2": -1.47, "RPBE-D3": -1.31, "HSE06-D3": -1.33, "ωB97M-V": -1.36}, {"member": "NH3", "note": "0.8 per nm²; hydrogen-bonded; counted from a metastable form of the clean slab; its class is unchecked against measurements", "r²SCAN+rVV10": -0.74, "rev-vdW-DF2": -0.73, "RPBE-D3": -0.67, "HSE06-D3": -0.75, "ωB97M-V": -0.62}], "agreement": {"margin": 0.05, "all methods": {"on_each_member's_sign": {"agree": 3, "disagree": 0}, "on_each_pair's_order": {"agree": 3, "disagree": 0}}, "rev-vdW-DF2 against r²SCAN+rVV10": {"on_each_member's_sign": {"agree": 3, "disagree": 0}, "on_each_pair's_order": {"agree": 3, "disagree": 0}, "mean_difference": -0.0867, "mean_absolute_difference_as_percent_of_the_mean_size": 6.1, "mean_absolute_difference_in_changes_between_members_as_percent_of_their_mean_size": 14.6}, "RPBE-D3 against r²SCAN+rVV10": {"on_each_member's_sign": {"agree": 3, "disagree": 0}, "on_each_pair's_order": {"agree": 3, "disagree": 0}, "mean_difference": 0.0833, "mean_absolute_difference_as_percent_of_the_mean_size": 5.1, "mean_absolute_difference_in_changes_between_members_as_percent_of_their_mean_size": 8.0}, "HSE06-D3 against r²SCAN+rVV10": {"on_each_member's_sign": {"agree": 3, "disagree": 0}, "on_each_pair's_order": {"agree": 3, "disagree": 0}, "mean_difference": 0.0233, "mean_absolute_difference_as_percent_of_the_mean_size": 4.6, "mean_absolute_difference_in_changes_between_members_as_percent_of_their_mean_size": 11.1}, "ωB97M-V against r²SCAN+rVV10": {"on_each_member's_sign": {"agree": 3, "disagree": 0}, "on_each_pair's_order": {"agree": 3, "disagree": 0}, "mean_difference": 0.1, "mean_absolute_difference_as_percent_of_the_mean_size": 6.1, "mean_absolute_difference_in_changes_between_members_as_percent_of_their_mean_size": 3.0}}}]}